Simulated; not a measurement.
{"material": "Cmcm Ca₃VN₃(010) on R-3c Cr₂O₃(0001)", "family": "junctions of semiconductors and insulators", "design": {"substrate": "Cr2O3", "film": "Ca3VN3", "fit": 1}, "method": "One abrupt interface between two stoichiometric slabs in vacuum, at 0 K, with the film strained to the substrate. Indices are on the axes of each space group's standard setting. Each crystal was relaxed beforehand in r²SCAN+rVV10 in VASP. The learned potential PET-MAD ranked its faces and endings, and with D3 chose the arrangement, and but for magnetic metals and some other magnets set the film's thinning and inner displacements and each slab's far face, which DFT holds as they are. r²SCAN+rVV10 in our DFT code (PAW, 480 eV, dipole correction) relaxed up to 6 Å on each side of the interface, and the same atoms of each slab alone, for up to three pairs of endings. The values are those of the pair with the highest work of separation less the cost of its two cuts, which is the potential's less what the bare slabs gain in DFT. Band edges are those of the unstrained bulk crystals in HSE06, plus any spin–orbit shift from r²SCAN in VASP, lined up by the atoms' potentials in each slab's middle, and followed to the interface along any field there.", "check_against_measurements": {"summary": "The valence offsets were compared with published measurements on 103 pairs, whatever face was measured, and the conduction offsets on 40, many of them derived from measured gaps. They were 0.91 and 0.93 eV off (root mean square). Half of the valence offsets were within 0.38 eV, but 19 missed by over 1 eV, and the worst by 3.9 eV. Sorted afterwards, those with a face that is said to be made neutral by a partly filled plane, or with a warning of a field, did no better than predicting no change, and those with a gap of over 6 eV were about 1.2 eV off. The work and the dipole are unchecked. About a fifth of the library was added after this comparison: most of its magnets, ordered alloys and semimetals, every crystal of over 24 atoms, and those with Pr, Nd or a noble gas.", "properties": {"valence offset": {"bar": "missed, with a mean error in a change of 0.92 eV, against a bar of 0.35 and 1.76 for predicting no change", "least_change_taken_as_resolved": "0.95 eV"}, "conduction offset": {"bar": "missed, with a mean error in a change of 0.70 eV, against a bar of 0.35 and 1.42 for predicting no change", "least_change_taken_as_resolved": "0.95 eV"}}}, "known_limit": "Our DFT code often warns that a k-mesh, which is shifted off Γ, lacks the crystal's symmetry. For 107 bulk crystals with that warning, the HSE06 gaps were within 0.1 eV of VASP's. Its effect on the slabs is untested.", "warnings": ["HSE06 can miss a magnet's gap by over 1 eV. It makes those of iron(III)'s and chromium(III)'s oxides too wide, and those of manganese(II)'s compounds too narrow.", "Nothing tests how far the two crystals would react in time, or whether this interface could be grown. Other faces, endings or oxygen contents can give very different values."], "substrate": {"formula": "Cr2O3", "space_group": "R-3c", "lattice_lengths_A": [4.943, 4.943, 13.626], "face": "(0001)", "cells_in_the_ending": 1, "outer_planes_before_relaxing": "Cr, O₃ at 0.9 Å, Cr at 1.9 Å, Cr at 2.3 Å", "on_the_relaxed_bare_face": "each element's outermost atom lies at a depth of 0.0 Å for Cr and 0.4 Å for O", "space_group_note": "The group is that without the spins. The cell was relaxed in a magnetic order of lower symmetry.", "hse06_gap_eV": 4.54, "r2scan_rvv10_gap_without_spin_orbit_coupling_eV": 2.59, "spin_orbit_coupling_included": false, "bare_ionisation_energy_eV": 6.23, "bare_electron_affinity_eV": 1.69}, "film": {"formula": "Ca3VN3", "space_group": "Cmcm", "lattice_lengths_A": [8.495, 10.317, 5.046], "face": "(010)", "cells_in_the_ending": 1, "outer_planes_before_relaxing": "Ca₃N₃, V at 0.9 Å, V at 2.0 Å, Ca₃N₃ at 2.8 Å", "on_the_relaxed_bare_face": "each element's outermost atom lies at a depth of 0.0 Å for Ca, 0.3 Å for N and 1.0 Å for V", "note": "The lattice lengths are the unstrained crystal's, and the bare levels the strained film's.", "hse06_gap_eV": 1.91, "r2scan_rvv10_gap_without_spin_orbit_coupling_eV": 1.05, "spin_orbit_coupling_included": false, "bare_ionisation_energy_eV": 2.89, "bare_electron_affinity_eV": 0.98}, "fit": "1 cell of Ca₃VN₃(010) on 2 of Cr₂O₃(0001), with [001] along [1-210], in 42.3 Å² and 150 atoms; the film is strained by +0.8% and −2.1% in the plane and +0.4% along its normal", "values": {"valence_offset_eV": 1.91, "conduction_offset_eV": -0.72, "work_of_separation_J_per_m2": 2.27, "shortest_distance_across_A": 1.96, "interface_dipole_eV": -1.43, "alignment": "straddling (type I), with the lower conduction edge in Ca₃VN₃ and the higher valence edge in Ca₃VN₃"}, "standard_errors": {}, "definitions": {"valence_offset_eV": "The film's valence edge less the substrate's.", "conduction_offset_eV": "The film's conduction edge less the substrate's.", "work_of_separation_J_per_m2": "The energy to part the interface into two relaxed slabs, with the film still strained.", "shortest_distance_across_A": "The shortest distance between an atom of the substrate and one of the film.", "interface_dipole_eV": "How far joining raises the film's levels against the substrate's, from where a common vacuum level puts them."}, "search": ["the learned potential PET-MAD, with D3's dispersion, relaxed 32 placings, and has a work of separation of 2.59 J/m² for this one", "Cr₂O₃ ends, before relaxing and in one cell of its face, in Cr, O₃ at 0.9 Å, Cr at 1.9 Å, Cr at 2.3 Å", "Ca₃VN₃ ends, before relaxing and in one cell of its face, in Ca₃N₃, V at 0.9 Å, V at 2.0 Å, Ca₃N₃ at 2.8 Å", "the potential has no spin, and was given Ga in place of Cr"], "other_endings": [], "bonding": "shortest distance across 1.96 Å (N–Cr, the film's atom first); contacts within 1.17 times their covalent radii and 0.7 Å of both atoms' shortest: N–Cr 7.1 per nm² at 1.96–2.19 Å, Ca–O 18.9 per nm² at 2.22–2.74 Å, V–Cr 2.4 per nm² at 2.55 Å, Ca–Cr 2.4 per nm² at 3.10 Å", "magnetism": ["bulk Cr₂O₃ is antiferromagnetic, with 2.8 µB on Cr, which came lowest from 10 collinear starts in VASP's r²SCAN before it was relaxed, by 23 meV for each magnetic atom; longer and non-collinear orders weren't tried, and the real crystal's may differ", "in our DFT code's spheres, which differ from VASP's, its magnetic atoms nearest the interface have 2.1 to 2.3 µB on Cr, against 2.1 µB on Cr at the bare face; inside the slab they have 2.3 to 2.4 µB on Cr", "Cr₂O₃'s cells are counted as magnetic ones, and its slab's moments needn't cancel", "with spins started as in the bulk, the joined cell has 0.0 µB, and its parts 0.0"], "moments_of_the_structures_atoms_bohr_magnetons": [2.08, -0.05, -0.05, -0.05, -2.23, 2.36, 0.0, 0.0, 0.0, -2.3, 2.3, 0.0, 0.0, 0.0, -2.33, 2.36, 0.0, 0.0, 0.0, -2.34, 2.34, 0.0, 0.0, -0.0, -2.34, 2.35, -0.0, -0.0, 0.0, -2.32, 2.33, 0.01, 0.0, 0.01, -2.39, 2.21, -0.02, 0.01, -0.02, -2.09, 2.08, -0.05, -0.05, -0.05, -2.23, 2.36, 0.0, 0.0, 0.0, -2.3, 2.3, 0.0, 0.0, 0.0, -2.33, 2.36, 0.0, 0.0, 0.0, -2.34, 2.34, 0.0, 0.0, 0.0, -2.34, 2.35, 0.0, 0.01, -0.0, -2.33, 2.32, 0.01, 0.01, 0.01, -2.33, 2.24, 0.01, -0.01, -0.0, -2.28, -0.0, -0.0, 0.0, -0.0, 0.0, 0.0, 0.0, 0.0, -0.0, -0.0, -0.0, 0.0, -0.0, 0.0, -0.0, -0.0, -0.0, -0.0, -0.0, -0.0, 0.0, 0.0, -0.0, -0.0, -0.0, -0.0, -0.0, -0.0, -0.0, -0.0, -0.0, -0.0, -0.0, -0.0, 0.0, 0.0, -0.0, 0.0, 0.0, -0.0, -0.0, -0.0, -0.0, 0.0, 0.0, 0.0, 0.0, 0.0, -0.0, -0.0, 0.0, 0.0, 0.0, 0.0, -0.0, -0.0, 0.0, 0.0, 0.0, 0.0, 0.0, -0.0, -0.05, 0.01, 0.03, 0.01, 0.01, -0.01, -0.0, -0.01], "structure": {"cell_A": [[4.943, 0.0, 0.0], [0.0, 8.562, 0.0], [0.0, 0.0, 56.0]], "symbols": "Cr O O O Cr Cr O O O Cr Cr O O O Cr Cr O O O Cr Cr O O O Cr Cr O O O Cr Cr O O O Cr Cr O O O Cr Cr O O O Cr Cr O O O Cr Cr O O O Cr Cr O O O Cr Cr O O O Cr Cr O O O Cr Cr O O O Cr Cr O O O Cr Ca Ca Ca N N N V V N N N Ca Ca Ca Ca Ca Ca N N N V V N N N Ca Ca Ca Ca Ca Ca N N N V V N N N Ca Ca Ca Ca Ca Ca N N N V V N N N Ca Ca Ca Ca Ca Ca N N N V V N N N Ca Ca Ca", "substrate_atoms": 80, "positions_from_the_learned_potential_A": [[4.94, 2.85, 7.0], [1.76, 2.92, 7.16], [4.12, 1.3, 7.16], [4.01, 4.35, 7.16], [2.47, 1.43, 8.07], [2.47, 4.28, 8.42], [3.23, 2.75, 9.42], [3.24, 0.11, 9.42], [0.94, 1.42, 9.42], [4.94, 2.85, 10.27], [2.47, 1.43, 10.85], [4.18, 1.54, 11.69], [4.18, 4.17, 11.69], [1.52, 2.85, 11.69], [2.47, 4.28, 12.64], [4.94, 2.85, 13.01], [0.76, 1.32, 13.96], [3.23, 2.96, 13.96], [0.95, 4.28, 13.96], [2.47, 1.43, 14.91], [2.47, 4.28, 15.28], [1.71, 0.11, 16.23], [1.71, 2.74, 16.23], [3.99, 1.43, 16.23], [4.94, 2.85, 17.18], [2.47, 1.43, 17.55], [0.76, 4.17, 18.5], [0.76, 1.54, 18.5], [3.42, 2.85, 18.5], [2.47, 4.27, 19.3], [4.94, 2.88, 19.91], [1.7, 2.96, 20.77], [4.21, 1.34, 20.77], [3.97, 4.31, 20.78], [2.5, 1.42, 21.67], [2.43, 4.36, 22.09], [3.14, 2.83, 22.96], [3.41, 0.17, 23.02], [1.0, 1.27, 23.07], [4.89, 2.7, 23.4], [2.47, 7.14, 7.0], [4.23, 7.2, 7.16], [1.64, 5.58, 7.16], [1.54, 0.07, 7.16], [4.94, 5.71, 8.07], [4.94, 0.0, 8.42], [0.76, 7.03, 9.42], [0.77, 4.39, 9.42], [3.42, 5.7, 9.42], [2.47, 7.13, 10.27], [4.94, 5.71, 10.85], [1.71, 5.82, 11.69], [1.71, 8.45, 11.69], [3.99, 7.13, 11.69], [4.94, 8.56, 12.64], [2.47, 7.13, 13.01], [3.23, 5.6, 13.96], [0.76, 7.24, 13.96], [3.42, 8.56, 13.96], [4.94, 5.71, 14.91], [4.94, 8.56, 15.28], [4.18, 4.39, 16.23], [4.18, 7.02, 16.23], [1.52, 5.71, 16.23], [2.47, 7.13, 17.18], [4.94, 5.71, 17.55], [3.23, 8.45, 18.5], [3.23, 5.82, 18.5], [0.95, 7.13, 18.5], [4.94, 0.0, 19.26], [2.47, 7.12, 19.91], [4.2, 7.23, 20.75], [1.66, 5.62, 20.81], [1.55, 8.56, 20.77], [4.9, 5.72, 21.75], [0.04, 8.51, 22.0], [0.69, 7.07, 23.15], [0.75, 4.32, 23.04], [3.38, 5.72, 23.07], [2.46, 7.25, 23.66], [4.84, 6.67, 49.0], [2.36, 0.44, 48.7], [2.36, 4.33, 48.7], [4.83, 4.07, 48.62], [4.83, 0.69, 48.62], [2.36, 6.66, 48.64], [4.84, 2.38, 47.97], [2.37, 6.66, 46.85], [4.84, 2.38, 46.16], [2.36, 5.0, 46.14], [2.36, 8.33, 46.14], [4.84, 8.51, 46.07], [4.84, 4.82, 46.08], [2.37, 2.39, 45.98], [4.84, 2.39, 43.76], [2.37, 4.81, 43.69], [2.37, 8.53, 43.69], [4.84, 8.31, 43.59], [4.83, 5.03, 43.6], [2.36, 2.39, 43.57], [4.84, 6.67, 42.84], [2.37, 2.39, 41.75], [4.84, 6.67, 41.02], [2.36, 0.75, 40.99], [2.37, 4.03, 41.0], [4.84, 4.24, 40.9], [4.84, 0.53, 40.9], [2.37, 6.67, 40.84], [4.84, 6.67, 38.57], [2.37, 0.53, 38.51], [2.37, 4.25, 38.5], [4.84, 4.03, 38.41], [4.83, 0.75, 38.42], [2.36, 6.67, 38.39], [4.84, 2.39, 37.66], [2.37, 6.67, 36.57], [4.84, 2.39, 35.84], [2.36, 5.03, 35.81], [2.37, 8.31, 35.81], [4.84, 8.52, 35.72], [4.84, 4.81, 35.72], [2.37, 2.39, 35.65], [4.84, 2.39, 33.39], [2.37, 4.81, 33.32], [2.37, 8.53, 33.32], [4.84, 8.31, 33.23], [4.83, 5.03, 33.24], [2.36, 2.39, 33.2], [4.84, 6.67, 32.48], [2.37, 2.39, 31.38], [4.84, 6.67, 30.66], [2.36, 0.75, 30.63], [2.37, 4.03, 30.63], [4.84, 4.24, 30.54], [4.84, 0.53, 30.54], [2.37, 6.67, 30.47], [4.84, 6.64, 28.21], [2.37, 0.56, 28.13], [2.36, 4.16, 28.15], [4.83, 3.96, 28.12], [4.84, 0.79, 27.98], [2.37, 6.67, 28.17], [4.83, 2.42, 27.23], [2.37, 6.57, 26.39], [4.81, 2.5, 25.38], [2.32, 4.96, 25.77], [2.36, 8.11, 25.45], [4.87, 0.04, 25.11], [4.8, 5.02, 25.08], [2.35, 2.41, 25.04]], "relaxed_positions_A": [[4.94, 2.85, 7.0], [1.76, 2.92, 7.16], [4.12, 1.3, 7.16], [4.01, 4.35, 7.16], [2.47, 1.43, 8.07], [2.47, 4.28, 8.42], [3.23, 2.75, 9.42], [3.24, 0.11, 9.42], [0.94, 1.42, 9.42], [4.94, 2.85, 10.27], [2.47, 1.43, 10.85], [4.18, 1.54, 11.69], [4.18, 4.17, 11.69], [1.52, 2.85, 11.69], [2.47, 4.28, 12.64], [4.94, 2.85, 13.01], [0.76, 1.32, 13.96], [3.23, 2.96, 13.96], [0.95, 4.28, 13.96], [2.47, 1.43, 14.91], [2.47, 4.28, 15.28], [1.71, 0.11, 16.23], [1.71, 2.74, 16.23], [3.99, 1.43, 16.23], [4.94, 2.85, 17.18], [2.47, 1.43, 17.55], [0.76, 4.17, 18.5], [0.76, 1.54, 18.5], [3.42, 2.85, 18.5], [2.46, 4.27, 19.45], [4.95, 2.85, 19.81], [1.7, 2.89, 20.77], [4.22, 1.34, 20.85], [3.99, 4.29, 20.76], [2.5, 1.34, 21.83], [2.4, 4.32, 22.0], [3.04, 2.85, 23.01], [3.4, 0.06, 23.09], [1.04, 1.18, 23.17], [4.84, 2.62, 23.33], [2.47, 7.14, 7.0], [4.23, 7.2, 7.16], [1.64, 5.58, 7.16], [1.54, 0.07, 7.16], [4.94, 5.71, 8.07], [4.94, 0.0, 8.42], [0.76, 7.03, 9.42], [0.77, 4.39, 9.42], [3.42, 5.7, 9.42], [2.47, 7.13, 10.27], [4.94, 5.71, 10.85], [1.71, 5.82, 11.69], [1.71, 8.45, 11.69], [3.99, 7.13, 11.69], [4.94, 8.56, 12.64], [2.47, 7.13, 13.01], [3.23, 5.6, 13.96], [0.76, 7.24, 13.96], [3.42, 8.56, 13.96], [4.94, 5.71, 14.91], [4.94, 8.56, 15.28], [4.18, 4.39, 16.23], [4.18, 7.02, 16.23], [1.52, 5.71, 16.23], [2.47, 7.13, 17.18], [4.94, 5.71, 17.55], [3.23, 8.45, 18.5], [3.23, 5.82, 18.5], [0.95, 7.13, 18.5], [4.96, -0.0, 19.45], [2.48, 7.12, 19.81], [4.2, 7.21, 20.75], [1.66, 5.61, 20.73], [1.57, 8.52, 20.78], [4.91, 5.7, 21.8], [0.05, 8.45, 22.05], [0.69, 7.02, 23.19], [0.71, 4.26, 22.97], [3.37, 5.67, 22.96], [2.46, 7.05, 23.91], [4.82, 6.76, 49.04], [2.35, 0.53, 48.75], [2.35, 4.42, 48.75], [4.82, 4.16, 48.67], [4.81, 0.78, 48.66], [2.34, 6.76, 48.68], [4.82, 2.47, 48.01], [2.35, 6.76, 46.89], [4.82, 2.47, 46.2], [2.35, 5.09, 46.19], [2.35, 8.42, 46.19], [4.82, 8.6, 46.12], [4.82, 4.91, 46.12], [2.35, 2.48, 46.02], [4.82, 2.48, 43.8], [2.35, 4.9, 43.73], [2.35, 8.62, 43.73], [4.82, 8.4, 43.63], [4.82, 5.12, 43.64], [2.35, 2.48, 43.61], [4.82, 6.76, 42.89], [2.35, 2.48, 41.79], [4.82, 6.76, 41.07], [2.35, 0.84, 41.04], [2.35, 4.12, 41.04], [4.82, 4.33, 40.95], [4.82, 0.62, 40.95], [2.35, 6.76, 40.88], [4.82, 6.76, 38.62], [2.35, 0.62, 38.55], [2.35, 4.34, 38.55], [4.82, 4.12, 38.45], [4.82, 0.84, 38.46], [2.35, 6.76, 38.43], [4.82, 2.48, 37.7], [2.35, 6.76, 36.61], [4.82, 2.48, 35.89], [2.35, 5.12, 35.86], [2.35, 8.4, 35.86], [4.82, 8.61, 35.77], [4.82, 4.9, 35.77], [2.35, 2.48, 35.7], [4.82, 2.48, 33.44], [2.35, 4.9, 33.37], [2.35, 8.62, 33.36], [4.82, 8.4, 33.27], [4.82, 5.12, 33.28], [2.35, 2.48, 33.25], [4.82, 6.76, 32.52], [2.35, 2.48, 31.43], [4.82, 6.76, 30.7], [2.35, 0.84, 30.67], [2.35, 4.12, 30.68], [4.82, 4.33, 30.58], [4.82, 0.62, 30.58], [2.35, 6.76, 30.52], [4.85, 6.71, 28.24], [2.34, 0.72, 28.19], [2.34, 4.28, 28.19], [4.81, 4.1, 28.06], [4.81, 0.97, 27.99], [2.37, 6.75, 28.24], [4.79, 2.56, 27.17], [2.4, 6.85, 26.45], [4.77, 2.56, 25.29], [2.21, 5.48, 25.4], [2.27, 8.38, 25.58], [4.87, 0.08, 25.14], [4.79, 5.09, 24.94], [2.29, 2.28, 25.02]], "largest_force_eV_per_A": 0.057}, "run_times": ["structure search with the learned potential PET-MAD and D3 (150 atoms): 249 s on 16 vCPUs (AMD EPYC).", "r²SCAN+rVV10 potentials and edges of a bulk crystal in our DFT code, 2 runs (10 to 14 atoms): 5 to 21 s each on 16 vCPUs (AMD EPYC).", "HSE06 band edges of a bulk crystal in our DFT code, 2 runs (10 to 14 atoms): 10 to 43 s each on 16 vCPUs (AMD EPYC, Intel Xeon).", "r²SCAN+rVV10 relaxation of a slab in our DFT code, 3 runs (70 to 150 atoms): 112 to 3,493 s each on 16 vCPUs (AMD EPYC, Intel Xeon).", "r²SCAN+rVV10 single point of a slab in our DFT code (150 atoms): 456 s on 60 vCPUs (Intel Xeon).", "r²SCAN+rVV10 single point of a slab in our DFT code, 2 runs (70 to 80 atoms): 81 to 91 s each on 16 vCPUs (AMD EPYC, Intel Xeon)."]}